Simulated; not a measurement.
{"formula": "YSbOSe2", "space_group": "P4/nmm", "property": "Bader charges", "method": {"name": "r²SCAN+rVV10, with Bader's analysis of the density", "program": "our DFT code", "known_error": "In our tests on over 100 crystals, our DFT code's and VASP's mean charges of an element differed by 0.01 e in the median, and by about 0.3 e at most, in perchlorates, where our DFT code's match a calculation with all the electrons."}, "notes": ["Sites are numbered by element in the order of the structure's list, and are given only where an element's atoms differ by 0.05 e or more.", "A Bader charge is not an oxidation state: in a salt it's usually smaller, and in an alloy it also counts how the atoms share the space.", "Our own script averages the atoms' charges, and gives any maximum of the density on a bond between two like atoms of a non-metal or metalloid to those atoms.", "Electrons between the atoms, as in an electride, count as an atom's unless the density has a maximum there.", "The values leave out spin–orbit coupling.", "The remaining notes are on the crystal's structure and ground state.", "The ground state's two gaps alone don't show whether spin–orbit coupling has inverted the bands."], "caution": "The crystal's structure or ground state is in some doubt; see the notes after the results.", "values": {"mean_charges_e": {"Y": 2.17, "Sb": 1.0, "O": -1.42, "Se": -0.88}, "charges_of_unlike_sites_e": {"Se1": -0.71, "Se2": -1.04}, "mean_basin_volumes_Å3": {"Y": 13.9, "Sb": 22.5, "O": 12.8, "Se": 31.2}}, "structure": {"origin_choice": 2, "cell": {"a": 3.947, "c": 14.319}, "sites": [["Y", "2c", 0.25, 0.25, 0.0765], ["Sb", "2c", 0.25, 0.25, 0.6382], ["O", "2a", 0.75, 0.25, 0], ["Se", "2c", 0.25, 0.25, 0.3907], ["Se", "2c", 0.25, 0.25, 0.816]], "relaxed_in": "r²SCAN+rVV10", "starting_structure": "a guess, made by putting other elements into a structure that a learned potential had relaxed, and scaling its cell"}, "ground_state": {"method": "r²SCAN+rVV10", "program": "our DFT code", "energy_above_hull_meV_per_atom": 26, "magnetic_order": "none"}, "notes_on_the_results": {"notes": ["The remaining notes are on the crystal's structure and ground state.", "The ground state's bands, in r²SCAN+rVV10, touch or overlap only slightly, and that functional can close a real gap."]}, "run_times": {"this_property": ["Our DFT code, r²SCAN+rVV10 single point with Bader charges (10 atoms, 196 k-points): 18 s on 4 vCPUs (AMD EPYC)."]}}